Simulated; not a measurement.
{"formula": "RaSi7N10", "space_group": "Pc", "property": "Bader charges", "method": {"name": "r²SCAN, with Bader's analysis of the density", "program": "our DFT code", "known_error": "In our tests on over 100 crystals, our DFT code's and VASP's mean charges of an element differed by 0.01 e in the median, and by about 0.3 e at most, in perchlorates, where our DFT code's match a calculation with all the electrons."}, "notes": ["Sites are numbered by element in the order of the structure's list, and are given only where an element's atoms differ by 0.05 e or more.", "A Bader charge is not an oxidation state: in a salt it's usually smaller, and in an alloy it also counts how the atoms share the space.", "Our own script averages the atoms' charges, and gives any maximum of the density on a bond between two like atoms of a non-metal or metalloid to those atoms.", "The values leave out spin–orbit coupling.", "The remaining notes are on the crystal's structure and ground state.", "Nearly all the compounds of Ra from which the hull is built are copies of like elements' compounds, so a missing competing phase is likelier than usual.", "The gap in r²SCAN is typically 20 to 30% too narrow, by our tests."], "values": {"mean_charges_e": {"Ra": 1.63, "Si": 3.2, "N": -2.4}, "charges_of_unlike_sites_e": {"N1": -2.41, "N2": -2.34, "N3": -2.42, "N4": -2.42, "N5": -2.42, "N6": -2.42, "N7": -2.4, "N8": -2.42, "N9": -2.34, "N10": -2.41}, "mean_basin_volumes_Å3": {"Ra": 28.4, "Si": 3.2, "N": 16.4}}, "structure": {"cell": {"a": 6.89, "b": 6.731, "c": 9.644, "beta": 106.26}, "sites": [["Ra", "2a", -0.0017, 0.1062, 0.0021], ["Si", "2a", 0.1087, 0.3761, 0.368], ["Si", "2a", 0.2912, 0.3656, 0.6826], ["Si", "2a", 0.4183, 0.0275, 0.3468], ["Si", "2a", 0.474, 0.3716, 0.9877], ["Si", "2a", 0.599, 0.0279, 0.6584], ["Si", "2a", 0.6612, 0.3816, 0.2913], ["Si", "2a", 0.8482, 0.3935, 0.6024], ["N", "2a", 0.0697, 0.3894, 0.5438], ["N", "2a", 0.2156, 0.1613, 0.3448], ["N", "2a", 0.2544, 0.416, 0.8513], ["N", "2a", 0.3891, 0.1328, 0.6997], ["N", "2a", 0.4597, 0.4633, 0.1511], ["N", "2a", 0.5105, 0.1171, 0.0026], ["N", "2a", 0.6343, 0.1314, 0.3085], ["N", "2a", 0.6725, 0.4995, 0.9513], ["N", "2a", 0.7956, 0.1691, 0.657], ["N", "2a", 0.8791, 0.4234, 0.2388]], "relaxed_in": "r²SCAN", "starting_structure": "a guess, made by putting other elements into another crystal's structure, with its cell estimated from like compounds, by learned potentials and a fit to DFT's volumes"}, "ground_state": {"method": "r²SCAN", "program": "our DFT code", "energy_above_hull_meV_per_atom": 0, "magnetic_order": "none"}, "run_times": {"this_property": ["Our DFT code, r²SCAN single point with Bader charges (36 atoms, 90 k-points): 55 s on 16 vCPUs (Intel Xeon)."]}}